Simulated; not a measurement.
{"subject": "Segregation of Ni to the Σ13 (431)[-111] symmetric tilt boundary of Cu (fcc)", "series": ["Guests at the Σ13 (431)[-111] symmetric tilt boundary of Cu (fcc), in which the guest changes", "Ni at the grain boundaries of Cu (fcc), in which the boundary changes", "Ni at the Σ13 (431)[-111] symmetric tilt boundary of fcc metals, in which the host changes"], "method": "Plane-wave PAW r²SCAN, at a cutoff of 480 eV, with no spin–orbit coupling, zero-point energy or entropy. The periodic cell has 204 sites and one guest for every 0.98 nm² of the boundary, 9.8 Å from its images. Its size is fixed, and its second boundary, whose atoms are held, is 12.2 Å away. The learned potential PET-MAD proposed forms at the boundary from 27 starts. r²SCAN relaxed 14 of those forms, mostly the likeliest to be lowest. The perfect crystal, in a cell of 108 sites, was searched likewise. The starts had the guest both on sites and in holes, and an atom that it replaces goes to the perfect crystal. A guest beside a vacancy wasn't tried, and a large one may lie lower there. Relaxations ran to 0.015 eV/Å, looser than the program's default, on 4 k-points with a Gaussian smearing of 0.25 eV. Each energy is a single point on 25 k-points, at a smearing of 0.15 eV, with a search for lower electronic states, extrapolated to no smearing. In those the program solves a few k-points and interpolates to the rest, which isn't its default, and the search's trials take a coarser mesh. The other cells' meshes are about as dense. The other methods are such single points on r²SCAN's lowest structures, scaled to their own volume of Cu: PBEsol (360 eV, lengths × 0.9964) and RPBE (360 eV, lengths × 1.0269). Neighbours are an element's atoms up to 1.25 times as far as its nearest. A segregation energy is a form's energy less that of the guest's lowest form in the perfect crystal, so a negative one means that the boundary binds it. Whether the guest would dissolve or precipitate isn't tested.", "known_errors": "In our tests on 14 cases in metals, twice the area moved the lowest segregation energy by 0.04 eV on average (6% of the mean size, and at most 0.20 eV), and the change in the work of separation by 0.05 eV on average (5% of the mean size, and at most 0.39 eV). Harder searches on other potentials found a form over 0.05 eV lower, in the bulk or at the boundary, in none of 40 random cases, and on the faces in 1 of 40.", "lab_check": "This sort missed its lab check, of segregation energies in metals. Differences between guests' enthalpies in one metal were off by 0.43 eV, or 139% of their measured size. The median of three of our higher-energy boundaries stood for a polycrystal. Ours is the lowest site's energy at 0 K, while a measurement is made hot, and averages over many sites.", "clean_boundary": {"method": "r²SCAN", "crystal": "fcc", "sigma": 13, "disorientation_deg": 27.8, "energy_J_m2": 0.94, "excess_volume_A": 0.28, "work_of_separation_J_m2": 2.81, "roomiest_hole_radius_A": 1.92, "roomiest_hole_radius_in_the_bulk_A": 1.79, "repeat_in_coincidence_cells": 1, "found_by": "A search of 692 trials on interatomic potentials, ranked by the learned PET-MAD, varied the grains' slide, the boundary's number of atoms and its repeat, at the crystal's composition. r²SCAN relaxed the lowest candidates, and this is the lowest of those that ended soundly, or the simplest that ties with it. Another form lies within 3% of its energy."}, "in_the_perfect_crystal": [{"form": "in place of Cu", "r²SCAN": {"site_without_the_guest": {"neighbours": "12 Cu at a mean 2.53 Å", "Voronoi_volume_A3": 11.4}, "guest_to_neighbours_A": {"Cu": [2.51, 2.51, 2.52, 2.52, 2.52, 2.52, 2.52, 2.52, 2.52, 2.52, 2.52, 2.52]}, "guest_Voronoi_volume_A3": 11.3, "largest_move_of_the_host_A": 0.01, "guest_Bader_charge_e": -0.08}}], "at_the_boundary": [{"form": "in place of Cu, 3.5 Å from the plane (the tightest site)", "such_places_per_nm2": 6.14, "r²SCAN": {"site_without_the_guest": {"neighbours": "12 Cu at a mean 2.52 Å", "Voronoi_volume_A3": 11.3}, "guest_to_neighbours_A": {"Cu": [2.42, 2.48, 2.48, 2.49, 2.49, 2.49, 2.49, 2.52, 2.53, 2.55, 2.57, 2.61]}, "guest_Voronoi_volume_A3": 11.1, "largest_move_of_the_host_A": 0.05, "guest_Bader_charge_e": -0.09, "segregation_energy_eV": 0.02}}, {"form": "in place of Cu, 2.8 Å from the plane", "such_places_per_nm2": 6.14, "r²SCAN": {"site_without_the_guest": {"neighbours": "12 Cu at a mean 2.54 Å", "Voronoi_volume_A3": 11.6}, "guest_to_neighbours_A": {"Cu": [2.42, 2.42, 2.5, 2.5, 2.5, 2.51, 2.52, 2.54, 2.55, 2.55, 2.56, 2.75]}, "guest_Voronoi_volume_A3": 11.3, "largest_move_of_the_host_A": 0.09, "guest_Bader_charge_e": -0.09, "segregation_energy_eV": 0.05}}, {"form": "in place of Cu, 1.2 Å from the plane", "such_places_per_nm2": 6.14, "r²SCAN": {"site_without_the_guest": {"neighbours": "11 Cu at a mean 2.50 Å", "Voronoi_volume_A3": 11.5}, "guest_to_neighbours_A": {"Cu": [2.32, 2.41, 2.42, 2.45, 2.45, 2.47, 2.54, 2.54, 2.54, 2.59, 2.59]}, "guest_Voronoi_volume_A3": 11.2, "largest_move_of_the_host_A": 0.12, "guest_Bader_charge_e": -0.11, "segregation_energy_eV": 0.05}}, {"form": "in place of Cu, 2.4 Å from the plane", "such_places_per_nm2": 6.14, "r²SCAN": {"site_without_the_guest": {"neighbours": "11 Cu at a mean 2.53 Å", "Voronoi_volume_A3": 11.9}, "guest_to_neighbours_A": {"Cu": [2.45, 2.45, 2.48, 2.49, 2.51, 2.51, 2.53, 2.55, 2.55, 2.55, 2.57, 3.0]}, "guest_Voronoi_volume_A3": 11.6, "largest_move_of_the_host_A": 0.14, "guest_Bader_charge_e": -0.07, "segregation_energy_eV": 0.06}}, {"form": "in place of Cu, 1.3 Å from the plane", "such_places_per_nm2": 6.14, "r²SCAN": {"site_without_the_guest": {"neighbours": "12 Cu at a mean 2.56 Å", "Voronoi_volume_A3": 11.8}, "guest_to_neighbours_A": {"Cu": [2.4, 2.45, 2.5, 2.51, 2.51, 2.53, 2.53, 2.53, 2.54, 2.54, 2.63, 2.68]}, "guest_Voronoi_volume_A3": 11.4, "largest_move_of_the_host_A": 0.18, "guest_Bader_charge_e": -0.09, "segregation_energy_eV": 0.06}}, {"form": "in place of Cu, 2.2 Å from the plane", "such_places_per_nm2": 6.14, "r²SCAN": {"site_without_the_guest": {"neighbours": "10 Cu at a mean 2.49 Å", "Voronoi_volume_A3": 11.7}, "guest_to_neighbours_A": {"Cu": [2.28, 2.42, 2.43, 2.45, 2.47, 2.48, 2.48, 2.49, 2.54, 2.71, 2.83]}, "guest_Voronoi_volume_A3": 11.4, "largest_move_of_the_host_A": 0.12, "guest_Bader_charge_e": -0.09, "segregation_energy_eV": 0.06}}, {"form": "in place of Cu, on the plane (the roomiest site)", "such_places_per_nm2": 3.07, "r²SCAN": {"site_without_the_guest": {"neighbours": "13 Cu at a mean 2.74 Å", "Voronoi_volume_A3": 13.7}, "guest_to_neighbours_A": {"Cu": [2.47, 2.53, 2.53, 2.54, 2.55, 2.56, 2.61, 2.65, 2.66, 3.05, 3.07]}, "guest_Voronoi_volume_A3": 13.5, "largest_move_of_the_host_A": 0.04, "guest_Bader_charge_e": 0.01, "segregation_energy_eV": 0.2}}], "lowest_form": {"segregation_energy_eV": {"r²SCAN": 0.02, "PBEsol": 0.02, "RPBE": 0.02}, "agreement": "In r²SCAN, PBEsol and RPBE the value is within 0.05 eV of zero."}, "cohesion": {"method": "The cell is parted at the weakest cut that was found for the clean boundary (others may be as weak) by 13 Å of vacuum, with a dipole correction, and relaxed. The change in the work of separation is the guest's energy on the faces less that in its lowest form at the boundary (Rice and Wang's measure), so a positive one strengthens it and a negative one embrittles it. This is ideal brittle parting, with no plasticity, and it matters only as far as the guest gathers there. r²SCAN relaxed 4 of the potential's forms on the faces.", "lab_check": "This sort passed its lab check, of the sign of a guest's effect on cohesion in metals. Most of those measurements are loose, and the size of the change is unchecked.", "with_the_guest_in_its_lowest_form_on_or_just_under_either_face": {"form": "in place of Cu, 2.3 Å beneath the outermost plane of a face", "r²SCAN": {"site_without_the_guest": {"neighbours": "12 Cu at a mean 2.52 Å", "Voronoi_volume_A3": 11.3}, "guest_to_neighbours_A": {"Cu": [2.37, 2.48, 2.5, 2.5, 2.51, 2.51, 2.52, 2.52, 2.53, 2.53, 2.53, 2.56]}, "guest_Voronoi_volume_A3": 11.1, "largest_move_of_the_host_A": 0.03, "guest_Bader_charge_e": -0.06, "change_in_work_function_eV": -0.03, "segregation_energy_eV": 0.01}, "change_in_work_of_separation_eV_per_guest": {"r²SCAN": -0.01, "PBEsol": -0.01, "RPBE": -0.01}, "at_this_coverage": {"r²SCAN": {"J_m2": 0.0, "percent_of_the_clean_work": -0.1}}, "agreement": "In r²SCAN, PBEsol and RPBE the value is within 0.05 eV of zero."}, "with_the_guest_left_where_that_cut_finds_it": "the same form"}, "structure": {"about": "The lowest form at the boundary, relaxed in r²SCAN, in Å, from the guest outwards. The boundary is normal to z.", "cell": [[8.258, 5.263, 0.0], [-2.064, 10.526, 0.0], [0.0, 0.0, 24.396]], "atoms": "Ni 0.00 0.00 0.00; Cu 0.00 -0.61 2.34; Cu -2.01 1.39 0.43; Cu 2.06 0.45 1.30; Cu 0.00 -1.82 -1.69; Cu 0.01 0.61 -2.41; Cu 0.01 2.41 -0.62; Cu -2.05 -0.41 -1.35; Cu 2.05 -1.44 -0.29; Cu 2.08 1.01 -1.05; Cu 0.00 -2.44 0.75; Cu -2.08 -1.00 1.11; Cu 0.05 1.79 1.89; Cu -2.04 2.02 -2.06; Cu 2.07 -0.83 -2.75; Cu -2.06 -2.84 -0.63; Cu 2.07 2.81 0.76; Cu 2.05 -2.15 2.19; Cu -1.79 0.95 3.49; Cu 2.16 -0.12 3.52; Cu 0.00 -1.24 -4.12; Cu -2.04 0.20 -3.82; Cu -4.11 0.45 1.31; Cu -2.08 3.12 2.19; Cu 0.00 3.03 -3.11; Cu 2.06 3.43 -1.70; Cu -2.07 3.82 -0.29; Cu -2.06 -2.24 -3.11; Cu -2.04 -1.57 3.51; Cu -4.10 1.02 -1.05; Cu 2.09 1.61 -3.47; Cu 4.09 -1.01 1.12; Cu 4.13 -0.42 -1.35; Cu 2.08 -3.24 -2.06; Cu 0.02 -4.24 -1.05; Cu -4.13 -1.45 -0.29; Cu -0.03 4.25 1.12; Cu 4.17 1.39 0.44; Cu -2.00 -3.46 1.91; Cu 2.11 -3.87 0.44; Cu 0.04 -2.96 3.50; Cu 2.10 2.30 3.49; Cu -0.01 -0.63 4.68; Cu 0.02 -4.81 1.30; Cu -4.12 -0.83 -2.74; Cu 0.03 1.23 -4.88; Cu 0.00 4.84 -1.35; Cu 0.02 -3.65 -3.47; Cu 4.14 2.01 -2.05; Cu -4.13 2.82 0.76; Cu 4.14 -2.84 -0.62; Cu 0.02 3.68 3.51; Cu -4.14 -2.13 2.18; Cu -4.04 -0.12 3.52; Cu 0.05 1.79 5.10; Cu 2.09 -0.22 -5.17; Cu 2.06 4.65 2.35; Cu -2.06 4.44 -2.75; Cu -4.11 1.61 -3.47; Cu -2.05 -4.65 -2.42; Cu 4.13 -2.24 -3.11; Cu -2.05 2.62 -4.55; Cu 4.15 0.20 -3.82; Cu -2.07 -5.26 0.00; Cu 2.08 -2.64 -4.55; Cu 2.06 5.27 0.00; Cu 4.15 -1.57 3.51; Cu 2.04 -2.16 4.83; Cu 4.40 0.95 3.46; Cu -4.09 2.31 3.50; Cu 2.34 -4.32 3.48; Cu 2.06 0.44 5.73; Cu -2.08 3.11 4.83; Cu 2.06 4.03 -4.12; Cu -2.09 -1.62 -5.61; Cu -2.11 -1.02 5.90; Cu 0.09 -5.39 3.52; Cu -2.02 -3.47 5.09; Cu 0.01 -0.67 -6.47; Cu -4.10 -0.22 -5.17; Cu -2.00 0.79 -6.29; Cu -2.03 -4.03 -4.88; Cu -2.06 -5.87 2.34; Cu 0.02 -3.04 -5.93; Cu 0.02 5.46 -3.82; Cu 2.09 2.23 -5.93; Cu -4.12 -2.64 -4.54; Cu 2.08 5.87 -2.42; Cu -0.02 3.65 -5.61; Cu -4.15 -2.16 4.82; Cu -0.01 -2.46 6.26; Cu 2.05 4.64 4.68; Cu -2.03 1.38 6.58; Cu -0.02 -0.01 7.03; Cu -4.13 0.44 5.73; Cu 4.11 -1.62 -5.61; Cu 2.06 2.80 6.26; Cu 4.08 -1.03 5.90; Cu -0.05 4.24 5.90; Cu 0.00 -4.82 5.73; Cu 0.03 -5.48 -5.17; Cu -4.11 2.23 -5.93; Cu -2.06 -7.10 -1.70; Cu 4.19 0.79 -6.29; Cu 0.04 1.92 -7.36; Cu 2.12 7.07 1.91; Cu 2.03 -2.03 -7.09; Cu 2.05 -1.46 7.32; Cu -2.08 -5.89 4.68; Cu 2.09 0.39 -7.52; Cu 4.17 1.38 6.58; Cu 2.10 -3.88 6.58; Cu -2.07 -6.50 -4.12; Cu 2.13 -4.47 -6.29; Cu -4.14 2.80 6.26; Cu 0.00 2.41 7.65; Cu -2.10 3.24 -7.09; Cu 2.08 4.59 -6.47; Cu -2.03 -3.34 -7.36; Cu 2.09 6.49 -4.88; Cu 2.08 1.01 8.08; Cu -2.06 -2.85 7.64; Cu -4.16 -2.03 -7.09; Cu -2.08 3.80 7.32; Cu -4.14 -1.46 7.32; Cu -4.10 0.39 -7.52; Cu -2.07 -0.43 8.37; Cu -0.07 -0.11 -8.68; Cu -0.01 -1.84 8.73; Cu 2.11 7.05 5.10; Cu 0.03 -4.87 -7.52; Cu 2.05 5.25 7.03; Cu -2.05 -5.93 -6.47; Cu -2.08 -5.27 7.03; Cu -2.06 1.35 -8.68; Cu -0.02 -2.54 -8.68; Cu -2.32 -1.18 -8.68; Cu -4.11 1.01 8.08; Cu 0.02 -4.26 8.08; Cu 4.13 -2.85 7.65; Cu 2.05 2.73 -8.68; Cu 4.12 -0.43 8.38; Cu 0.01 0.60 9.45; Cu -2.05 2.01 9.08; Cu 3.87 -1.18 -8.68; Cu 2.06 3.42 8.73; Cu -0.26 4.09 -8.68; Cu -0.01 4.84 8.38; Cu 4.13 1.35 -8.68; Cu 2.07 -3.92 -8.68; Cu 2.08 -3.26 9.08; Cu -4.15 2.73 -8.68; Cu 2.07 -0.84 9.78; Cu 2.09 0.39 -9.85; Cu 4.14 2.01 9.08; Cu 0.04 1.92 -10.00; Cu 2.00 5.16 -8.68; Cu -2.13 -5.37 -8.68; Cu 2.10 7.18 -7.36; Cu 0.00 3.02 10.14; Cu -2.07 -2.25 10.14; Cu -4.13 -0.84 9.78; Cu 2.03 -2.03 -10.28; Cu -4.10 0.39 -9.85; Cu -2.06 -4.66 9.45; Cu -2.03 -3.34 -10.00; Cu 2.08 1.61 10.50; Cu 0.01 -0.68 -10.90; Cu -2.06 4.42 9.78; Cu -2.10 3.24 -10.28; Cu 0.03 -4.87 -9.85; Cu -2.04 0.19 10.84; Cu 0.02 -3.66 10.50; Cu 4.13 -2.25 10.14; Cu 0.00 -1.24 11.15; Cu -4.16 -2.03 -10.28; Cu -2.00 0.79 -11.08; Cu 2.07 5.86 9.45; Cu -4.11 1.61 10.50; Cu -2.07 -7.11 8.73; Cu 4.15 0.19 10.85; Cu 0.02 -3.04 -11.44; Cu 2.09 2.22 -11.44; Cu 4.19 0.79 -11.08; Cu 0.03 1.22 11.91; Cu 2.08 4.59 -10.90; Cu 2.06 4.02 11.15; Cu -2.05 2.61 11.57; Cu -2.09 -1.62 -11.76; Cu 2.07 -2.65 11.57; Cu 2.13 -4.48 -11.08; Cu 0.02 5.45 10.85; Cu -0.02 3.64 -11.76; Cu -4.11 2.22 -11.44; Cu 2.09 -0.23 12.20; Cu 2.10 7.18 -10.00; Cu 4.10 -1.62 -11.76; Cu -4.12 -2.65 11.57; Cu -2.05 -5.94 -10.90; Cu -2.04 -4.04 11.91; Cu -4.10 -0.23 12.20; Cu -2.07 -6.51 11.15; Cu 0.03 -5.49 12.20; Cu 2.09 6.48 11.91"}, "run_times": ["relaxations with the learned potential PET-MAD, which propose the guest's sites, 3 runs (108 to 204 atoms): 90 to 151 s each on 16 vCPUs (Intel Xeon).", "r²SCAN relaxation, 4 runs (108 to 109 atoms): 104 to 298 s each on 8 vCPUs (AMD EPYC).", "r²SCAN single point, with a search for lower electronic states, in the DFT code, 4 runs (108 to 204 atoms): 27 to 73 s each on one H200.", "PBEsol stresses of the perfect crystal, for its lattice, in the DFT code (1 atoms): 4 s on 16 vCPUs (AMD EPYC).", "PBEsol single point, with a search for lower electronic states, in the DFT code, 2 runs (108 atoms): 322 to 393 s each on 8 vCPUs (AMD EPYC).", "RPBE stresses of the perfect crystal, for its lattice, in the DFT code (1 atoms): 5 s on 16 vCPUs (AMD EPYC).", "RPBE single point, with a search for lower electronic states, in the DFT code, 2 runs (108 atoms): 355 to 446 s each on 8 vCPUs (AMD EPYC).", "r²SCAN relaxation, 2 runs (204 atoms): 278 to 706 s each on 16 vCPUs (AMD EPYC).", "r²SCAN relaxation, in which at least one calculation stopped for want of memory, 6 runs: 548 to 748 s each on 16 vCPUs (AMD EPYC, Intel Xeon, Intel Xeon 6975P-C).", "r²SCAN relaxation, 6 runs (204 atoms): 264 to 1,193 s each on 32 vCPUs (AMD EPYC, Intel Xeon).", "r²SCAN relaxation, 15 runs (204 to 205 atoms): 13 to 37 s each on one H100.", "r²SCAN single point, with a search for lower electronic states, in the DFT code, 9 runs (204 atoms): 50 to 72 s each on one H100.", "PBEsol single point, with a search for lower electronic states, in the DFT code, 2 runs (204 atoms): 44 to 51 s each on one H100.", "PBEsol single point, with a search for lower electronic states, in the DFT code, 2 runs (204 atoms): 26 to 38 s each on one H200.", "RPBE single point, with a search for lower electronic states, in the DFT code, 2 runs (204 atoms): 42 to 55 s each on one H100.", "RPBE single point, with a search for lower electronic states, in the DFT code, 2 runs (204 atoms): 28 to 37 s each on one H200.", "r²SCAN relaxation (204 atoms): 19 s on one H200."]}